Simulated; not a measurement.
{"material": "I-4 Zr₃Te(110) on Fm-3m SrF₂(110)", "family": "metals on semiconductors and insulators", "design": {"substrate": "SrF2", "film": "Zr3Te", "fit": 1}, "method": "One abrupt interface between two stoichiometric slabs in vacuum, at 0 K, with the film strained to the substrate. Indices are on the axes of each space group's standard setting. Each crystal was relaxed beforehand in r²SCAN+rVV10 in VASP. The learned potential PET-MAD ranked its faces and endings, and with D3 chose the arrangement, and but for magnetic metals and some other magnets set the film's thinning and inner displacements and each slab's far face, which DFT holds as they are. r²SCAN+rVV10 in our DFT code (PAW, 480 eV, dipole correction) relaxed up to 6 Å on each side of the interface, and the same atoms of each slab alone, for up to three pairs of endings. The values are those of the pair with the highest work of separation less the cost of its two cuts, which is the potential's less what the bare slabs gain in DFT. Band edges are those of the unstrained bulk crystals in HSE06, plus any spin–orbit shift from r²SCAN in VASP, lined up by the atoms' potentials in each slab's middle, and followed to the interface along any field there.", "check_against_measurements": {"summary": "The barriers were compared with published measurements on 249 pairs, whatever face was measured and with a pair's two barriers related by its measured gap, and were 0.45 eV off for electrons and 0.53 for holes (root mean square), with the largest misses on wide gaps. Their differences between two substrates under one metal beat predicting none, though for electrons only narrowly without the gaps of over 5 eV, but those between two metals on one substrate didn't: they were 0.44 eV off against 0.38, though 70% of those measured at 0.2 eV or more had the right sign. The works were compared with those of 62 pairs, mostly from liquid drops on ceramics or glass and then raised by 28% (the median by which the solid metals' calculated surface energies exceed their liquids' measured surface tensions), and were 0.76 J/m² too high on average, most of all on nitrides, SiC and diamond, and their differences were worse than predicting none (1.04 against 0.54 J/m²). The dipole is unchecked. Where two metals' barriers were calculated to differ by 0.65 eV or more, the measured difference was typically a third of that, so a ranking of metals is the calculation's, and may not hold in real contacts. The 25 electron barriers that were calculated at 0.6 eV or less, with 1.5 eV or more for holes, were 0.5 eV too low on average. About a fifth of the library was added after this comparison: most of its magnets, ordered alloys and semimetals, every crystal of over 24 atoms, and those with Pr, Nd or a noble gas. Eleven electron barriers with those metals, seven of them Cr's, were then 0.77 eV off, or 0.43 without Cr on BN, which was 2.2 eV too low. Three more were stopped unfinished.", "properties": {"electron barrier": {"bar": "missed, with an error in a change of substrate of 0.63 eV, against a bar of 0.40 and 1.31 for predicting no change", "least_change_taken_as_resolved": "0.65 eV"}, "hole barrier": {"bar": "missed, with an error in a change of substrate of 0.80 eV, against a bar of 0.40 and 1.71 for predicting no change", "least_change_taken_as_resolved": "0.8 eV"}}, "failed": {"a barrier's change between two metals on one substrate": "an error of 0.44 eV, against a bar of 0.40 and 0.38 for predicting no change", "work of separation": "an error in a change of 1.04 J/m², against a bar of 0.45 and 0.54 for predicting no change"}}, "known_limit": "Against measurements of liquid metals on crystals with a gap, this method's works of separation did worse than predicting no change. They are those of ideal, clean faces, and can be many times the measured ones, above all on diamond, SiC and nitrides. Our DFT code often warns that a k-mesh, which is shifted off Γ, lacks the crystal's symmetry. For 107 bulk crystals with that warning, the HSE06 gaps were within 0.1 eV of VASP's. Its effect on the slabs is untested.", "warnings": ["Nothing tests how far the two crystals would react in time, or whether this interface could be grown. Other faces, endings or oxygen contents can give very different values."], "substrate": {"formula": "SrF2", "space_group": "Fm-3m", "lattice_lengths_A": [5.774, 5.774, 5.774], "face": "(110)", "cells_in_the_ending": 1, "outer_planes_before_relaxing": "SrF₂, SrF₂ at 2.0 Å", "on_the_relaxed_bare_face": "each element's outermost atom lies at a depth of 0.0 Å for F and 0.1 Å for Sr", "hse06_gap_eV": 9.07, "r2scan_rvv10_gap_without_spin_orbit_coupling_eV": 7.5, "spin_orbit_coupling_included": true, "bare_ionisation_energy_eV": 8.58, "bare_electron_affinity_eV": -0.49}, "film": {"formula": "Zr3Te", "space_group": "I-4", "lattice_lengths_A": [11.365, 11.365, 5.649], "face": "(110)", "cells_in_the_ending": 1, "outer_planes_before_relaxing": "Zr, Zr₂ at 1.3 Å, Zr₂ at 1.7 Å, Zr at 3.0 Å", "on_the_relaxed_bare_face": "each element's outermost atom lies at a depth of 0.0 Å for Zr and 3.2 Å for Te", "note": "The lattice lengths are the unstrained crystal's, and the bare levels the strained film's.", "bare_work_function_eV": 3.52}, "fit": "2 cells of Zr₃Te(110) on 4 of SrF₂(110), with [001] along [001], in 94.3 Å² and 172 atoms; the film is strained by +2.2% and +1.6% in the plane and −1.6% along its normal", "values": {"electron_barrier_eV": 1.95, "hole_barrier_eV": 7.12, "work_of_separation_J_per_m2": 1.07, "shortest_distance_across_A": 2.11, "interface_dipole_eV": 2.06}, "standard_errors": {"work_of_separation_J_per_m2": 0.16, "electron_barrier_eV": 0.1, "hole_barrier_eV": 0.1, "shortest_distance_across_A": 0.05}, "definitions": {"electron_barrier_eV": "The substrate's conduction edge less the Fermi level.", "hole_barrier_eV": "The Fermi level less the substrate's valence edge.", "work_of_separation_J_per_m2": "The energy to part the interface into two relaxed slabs, with the film still strained.", "shortest_distance_across_A": "The shortest distance between an atom of the substrate and one of the film.", "interface_dipole_eV": "How far joining raises the film's levels against the substrate's, from where a common vacuum level puts them.", "standard_errors": "Rough allowances for tied endings, a field in a slab, charge in r²SCAN's bands or a semimetal's gap on the k-mesh. They aren't statistical, and leave out the method's own error."}, "search": ["the learned potential PET-MAD, with D3's dispersion, relaxed 30 placings of 3 pairs of endings, and has a work of separation of 1.19 J/m² for this one", "SrF₂ ends, before relaxing and in one cell of its face, in SrF₂, SrF₂ at 2.0 Å", "Zr₃Te ends, before relaxing and in one cell of its face, in Zr, Zr₂ at 1.3 Å, Zr₂ at 1.7 Å, Zr at 3.0 Å"], "other_endings": ["in the same DFT with Zr₃Te ending in Zr₂, ZrTe at 0.6 Å, Te at 1.2 Å, Zr at 1.8 Å, which ranks 0.15 J/m² behind: electron barrier 1.74 eV, hole barrier 7.33 eV, dipole +2.07 eV and work of separation 0.76 J/m², with a bare work function of 3.32 eV for Zr₃Te and Zr–F nearest across (its joined cell's furthest atom, of Zr, moved 0.49 Å)", "in the same DFT with Zr₃Te ending in Te, ZrTe at 0.6 Å, Zr₂ at 1.1 Å, Zr₂ at 2.8 Å, which ranks 0.58 J/m² behind: electron barrier 2.48 eV, hole barrier 6.59 eV, dipole +1.74 eV and work of separation 0.49 J/m², with a bare work function of 3.73 eV for Zr₃Te and Zr–F nearest across (its joined cell's furthest atom, of F, moved 1.01 Å)", "another pair of endings ties with the first, in this ranking or in the potential's alone, so its values could have come first"], "bonding": "shortest distance across 2.11 Å (Zr–F, the film's atom first); contacts within 1.17 times their covalent radii and 0.7 Å of both atoms' shortest: Zr–F 5.3 per nm² at 2.11–2.28 Å, Zr–Sr 6.4 per nm² at 3.51–4.12 Å", "structure": {"cell_A": [[0.0, 5.774, 0.0], [-16.331, 0.0, 0.0], [0.0, 0.0, 48.0]], "symbols": "Sr F F Sr F F Sr F F Sr F F Sr F F Sr F F Sr F F Sr F F Sr F F Sr F F Sr F F Sr F F Sr F F Sr F F Sr F F Sr F F Sr F F Sr F F Sr F F Sr F F Sr F F Sr F F Sr F F Sr F F Sr F F Sr F F Sr F F Sr F F Sr F F Sr F F Sr F F Sr F F Sr F F Sr F F Sr F F Sr F F Te Te Zr Zr Zr Zr Zr Zr Te Te Zr Zr Zr Zr Zr Zr Te Te Zr Zr Zr Zr Zr Zr Te Te Zr Zr Zr Zr Zr Zr Te Te Zr Zr Zr Zr Zr Zr Te Te Zr Zr Zr Zr Zr Zr Te Te Zr Zr Zr Zr Zr Zr Te Te Zr Zr Zr Zr Zr Zr", "substrate_atoms": 108, "positions_from_the_learned_potential_A": [[-12.25, 5.77, 7.3], [-10.21, 1.35, 7.17], [-10.21, 4.42, 7.16], [-10.21, 2.89, 9.12], [-12.25, 4.33, 9.21], [-12.25, 1.45, 9.21], [-12.25, 0.0, 11.25], [-10.21, 1.45, 11.21], [-10.21, 4.33, 11.21], [-10.21, 2.89, 13.27], [-12.25, 4.33, 13.27], [-12.25, 1.44, 13.27], [-12.25, 0.0, 15.31], [-10.21, 1.44, 15.31], [-10.21, 4.33, 15.31], [-10.21, 2.89, 17.35], [-12.25, 4.33, 17.35], [-12.25, 1.44, 17.35], [-12.25, 0.0, 19.35], [-10.21, 1.42, 19.43], [-10.24, 4.31, 19.43], [-10.23, 2.81, 21.4], [-12.19, 4.38, 21.6], [-12.35, 1.48, 21.44], [-12.27, 0.18, 23.49], [-10.19, 1.27, 23.26], [-10.39, 4.32, 24.21], [-8.17, 5.77, 7.3], [-6.12, 1.35, 7.17], [-6.12, 4.42, 7.16], [-6.13, 2.89, 9.12], [-8.16, 4.33, 9.21], [-8.16, 1.45, 9.21], [-8.17, 0.0, 11.25], [-6.12, 1.45, 11.21], [-6.12, 4.33, 11.21], [-6.12, 2.89, 13.27], [-8.17, 4.33, 13.27], [-8.17, 1.44, 13.27], [-8.17, 0.0, 15.31], [-6.12, 1.44, 15.31], [-6.12, 4.33, 15.31], [-6.12, 2.89, 17.35], [-8.17, 4.33, 17.35], [-8.17, 1.44, 17.35], [-8.17, 5.75, 19.36], [-6.1, 1.42, 19.42], [-6.16, 4.32, 19.44], [-6.14, 2.85, 21.41], [-8.32, 4.27, 21.51], [-8.1, 1.38, 21.47], [-8.22, 5.69, 23.48], [-6.07, 1.44, 23.65], [-6.16, 4.47, 23.19], [-4.08, 5.77, 7.3], [-2.04, 1.35, 7.17], [-2.04, 4.42, 7.16], [-2.04, 2.89, 9.12], [-4.08, 4.33, 9.21], [-4.08, 1.45, 9.21], [-4.08, 0.0, 11.25], [-2.04, 1.45, 11.21], [-2.04, 4.33, 11.21], [-2.04, 2.89, 13.27], [-4.08, 4.33, 13.27], [-4.08, 1.44, 13.27], [-4.08, 0.0, 15.31], [-2.04, 1.44, 15.31], [-2.04, 4.33, 15.31], [-2.04, 2.89, 17.35], [-4.08, 4.33, 17.35], [-4.08, 1.44, 17.35], [-4.08, 0.0, 19.33], [-2.02, 1.44, 19.43], [-2.0, 4.35, 19.41], [-2.0, 2.94, 21.37], [-4.07, 4.24, 21.31], [-4.0, 1.4, 21.54], [-4.05, 5.55, 23.32], [-2.18, 1.31, 24.21], [-1.97, 4.42, 23.26], [-0.0, 5.77, 7.3], [-14.29, 1.35, 7.17], [-14.29, 4.42, 7.16], [-14.29, 2.89, 9.12], [-16.33, 4.33, 9.21], [-16.33, 1.45, 9.21], [-0.0, 0.0, 11.25], [-14.29, 1.45, 11.21], [-14.29, 4.33, 11.21], [-14.29, 2.89, 13.27], [0.0, 4.33, 13.27], [0.0, 1.44, 13.27], [0.0, 0.0, 15.31], [-14.29, 1.44, 15.31], [-14.29, 4.33, 15.31], [-14.29, 2.89, 17.35], [0.0, 4.33, 17.35], [0.0, 1.44, 17.35], [-16.32, 0.02, 19.36], [-14.32, 1.48, 19.45], [-14.26, 4.36, 19.42], [-14.3, 2.97, 21.41], [-16.25, 4.42, 21.47], [-0.02, 1.5, 21.62], [-0.05, 0.04, 23.58], [-14.3, 1.84, 23.67], [-14.26, 4.47, 23.6], [-0.16, 2.3, 40.84], [-11.72, 2.84, 40.29], [-0.57, 5.18, 39.94], [-10.98, 5.72, 39.6], [-14.07, 1.36, 39.33], [-13.44, 4.07, 37.97], [-0.16, 2.76, 37.83], [-10.61, 2.49, 37.5], [-15.79, 5.66, 37.35], [-11.07, 5.37, 36.79], [-13.53, 1.42, 36.3], [-0.69, 1.27, 35.05], [-15.23, 3.83, 34.95], [-12.22, 3.83, 34.63], [-10.43, 1.26, 34.55], [-13.94, 1.44, 33.3], [-0.06, 5.41, 32.77], [-11.67, 5.7, 32.24], [-0.53, 2.53, 32.14], [-10.99, 2.82, 31.83], [-14.02, 4.05, 31.63], [-13.38, 1.11, 30.0], [-0.07, 5.62, 29.88], [-10.56, 5.45, 29.46], [-15.75, 2.75, 29.5], [-10.98, 2.58, 28.87], [-13.5, 4.18, 28.3], [-0.59, 4.05, 27.12], [-15.24, 0.92, 27.21], [-12.25, 0.83, 27.01], [-10.56, 4.1, 26.33], [-14.11, 3.22, 25.44], [-8.32, 5.19, 40.84], [-3.55, 5.72, 40.29], [-8.74, 2.29, 39.94], [-2.82, 2.83, 39.6], [-5.91, 4.24, 39.33], [-5.28, 1.18, 37.97], [-8.32, 5.65, 37.83], [-2.44, 5.38, 37.5], [-7.63, 2.77, 37.35], [-2.91, 2.49, 36.79], [-5.36, 4.31, 36.3], [-8.85, 4.16, 35.05], [-7.07, 0.94, 34.95], [-4.05, 0.94, 34.63], [-2.27, 4.15, 34.55], [-5.77, 4.33, 33.3], [-8.22, 2.52, 32.77], [-3.51, 2.82, 32.24], [-8.69, 5.42, 32.14], [-2.83, 5.71, 31.83], [-5.85, 1.17, 31.63], [-5.23, 4.14, 30.05], [-8.28, 2.89, 29.89], [-2.38, 2.68, 29.46], [-7.62, 0.0, 29.51], [-2.8, 5.57, 28.86], [-5.35, 1.54, 28.46], [-8.75, 1.35, 27.16], [-7.08, 4.06, 27.19], [-4.09, 3.89, 26.95], [-2.45, 1.35, 26.34], [-5.83, 1.45, 25.76]], "relaxed_positions_A": [[-12.25, 5.77, 7.3], [-10.21, 1.35, 7.17], [-10.21, 4.42, 7.16], [-10.21, 2.89, 9.12], [-12.25, 4.33, 9.21], [-12.25, 1.45, 9.21], [-12.25, 0.0, 11.25], [-10.21, 1.45, 11.21], [-10.21, 4.33, 11.21], [-10.21, 2.89, 13.27], [-12.25, 4.33, 13.27], [-12.25, 1.44, 13.27], [-12.25, 0.0, 15.31], [-10.21, 1.44, 15.31], [-10.21, 4.33, 15.31], [-10.21, 2.89, 17.35], [-12.25, 4.33, 17.35], [-12.25, 1.44, 17.35], [-12.25, 0.01, 19.39], [-10.21, 1.44, 19.41], [-10.25, 4.32, 19.38], [-10.25, 2.83, 21.44], [-12.22, 4.39, 21.52], [-12.37, 1.5, 21.39], [-12.3, 0.2, 23.48], [-10.21, 1.12, 23.05], [-10.42, 4.28, 24.09], [-8.17, 5.77, 7.3], [-6.12, 1.35, 7.17], [-6.12, 4.42, 7.16], [-6.13, 2.89, 9.12], [-8.16, 4.33, 9.21], [-8.16, 1.45, 9.21], [-8.17, 0.0, 11.25], [-6.12, 1.45, 11.21], [-6.12, 4.33, 11.21], [-6.12, 2.89, 13.27], [-8.17, 4.33, 13.27], [-8.17, 1.44, 13.27], [-8.17, 0.0, 15.31], [-6.12, 1.44, 15.31], [-6.12, 4.33, 15.31], [-6.12, 2.89, 17.35], [-8.17, 4.33, 17.35], [-8.17, 1.44, 17.35], [-8.18, 5.75, 19.41], [-6.1, 1.4, 19.37], [-6.15, 4.31, 19.4], [-6.13, 2.82, 21.41], [-8.34, 4.27, 21.43], [-8.09, 1.39, 21.42], [-8.23, 5.66, 23.47], [-6.08, 1.47, 23.56], [-6.17, 4.58, 22.96], [-4.08, 5.77, 7.3], [-2.04, 1.35, 7.17], [-2.04, 4.42, 7.16], [-2.04, 2.89, 9.12], [-4.08, 4.33, 9.21], [-4.08, 1.45, 9.21], [-4.08, 0.0, 11.25], [-2.04, 1.45, 11.21], [-2.04, 4.33, 11.21], [-2.04, 2.89, 13.27], [-4.08, 4.33, 13.27], [-4.08, 1.44, 13.27], [-4.08, 0.0, 15.31], [-2.04, 1.44, 15.31], [-2.04, 4.33, 15.31], [-2.04, 2.89, 17.35], [-4.08, 4.33, 17.35], [-4.08, 1.44, 17.35], [-4.08, -0.03, 19.39], [-2.03, 1.44, 19.39], [-2.0, 4.32, 19.39], [-2.0, 2.89, 21.43], [-4.05, 4.18, 21.29], [-4.0, 1.34, 21.51], [-4.05, 5.5, 23.38], [-2.16, 1.35, 24.11], [-1.93, 4.52, 23.14], [-0.0, 5.77, 7.3], [-14.29, 1.35, 7.17], [-14.29, 4.42, 7.16], [-14.29, 2.89, 9.12], [-16.33, 4.33, 9.21], [-16.33, 1.45, 9.21], [-0.0, 0.0, 11.25], [-14.29, 1.45, 11.21], [-14.29, 4.33, 11.21], [-14.29, 2.89, 13.27], [0.0, 4.33, 13.27], [0.0, 1.44, 13.27], [0.0, 0.0, 15.31], [-14.29, 1.44, 15.31], [-14.29, 4.33, 15.31], [-14.29, 2.89, 17.35], [0.0, 4.33, 17.35], [0.0, 1.44, 17.35], [-16.33, 0.01, 19.4], [-14.32, 1.47, 19.4], [-14.27, 4.36, 19.37], [-14.3, 2.97, 21.4], [-16.25, 4.38, 21.42], [-0.01, 1.46, 21.53], [-0.01, 0.07, 23.58], [-14.32, 1.81, 23.59], [-14.27, 4.44, 23.52], [-0.07, 2.33, 40.78], [-11.62, 2.87, 40.23], [-0.48, 5.21, 39.88], [-10.89, 5.75, 39.54], [-13.98, 1.39, 39.27], [-13.35, 4.1, 37.91], [-0.07, 2.8, 37.77], [-10.52, 2.53, 37.44], [-15.7, 5.69, 37.29], [-10.98, 5.41, 36.73], [-13.43, 1.45, 36.25], [-0.6, 1.31, 34.99], [-15.14, 3.86, 34.89], [-12.13, 3.86, 34.57], [-10.34, 1.3, 34.49], [-13.85, 1.48, 33.24], [0.03, 5.44, 32.72], [-11.58, 5.74, 32.18], [-0.43, 2.56, 32.08], [-10.9, 2.86, 31.77], [-13.92, 4.09, 31.57], [-13.37, 1.16, 30.01], [-0.06, 5.7, 29.78], [-10.56, 5.44, 29.38], [-15.7, 2.85, 29.45], [-10.99, 2.57, 28.84], [-13.47, 4.22, 28.22], [-0.57, 4.14, 27.06], [-15.31, 1.05, 27.14], [-12.31, 0.96, 26.9], [-10.66, 3.95, 26.19], [-14.07, 3.2, 25.38], [-8.23, 5.22, 40.78], [-3.46, 5.76, 40.23], [-8.65, 2.32, 39.88], [-2.73, 2.87, 39.54], [-5.81, 4.28, 39.27], [-5.18, 1.21, 37.91], [-8.23, 5.68, 37.77], [-2.35, 5.41, 37.44], [-7.53, 2.8, 37.29], [-2.81, 2.52, 36.73], [-5.27, 4.34, 36.25], [-8.76, 4.19, 34.99], [-6.98, 0.98, 34.89], [-3.96, 0.98, 34.57], [-2.18, 4.18, 34.49], [-5.68, 4.36, 33.24], [-8.13, 2.55, 32.72], [-3.42, 2.85, 32.18], [-8.6, 5.45, 32.08], [-2.73, 5.74, 31.77], [-5.76, 1.2, 31.57], [-5.2, 4.18, 30.03], [-8.27, 2.95, 29.79], [-2.33, 2.74, 29.39], [-7.59, 0.06, 29.42], [-2.81, 5.63, 28.8], [-5.3, 1.6, 28.42], [-8.75, 1.4, 27.08], [-7.06, 4.09, 27.09], [-4.13, 3.97, 26.89], [-2.37, 1.46, 26.25], [-5.84, 1.62, 25.65]], "largest_force_eV_per_A": 0.03}, "run_times": ["structure search with the learned potential PET-MAD and D3 (172 atoms): 378 s on 16 vCPUs (AMD EPYC).", "r²SCAN+rVV10 potentials and edges of a bulk crystal in our DFT code (3 atoms): 8 s on 16 vCPUs (Intel Xeon).", "HSE06 band edges of a bulk crystal in our DFT code (3 atoms): 9 s on 16 vCPUs (Intel Xeon).", "r²SCAN+rVV10 relaxation of a slab in our DFT code, 2 runs (172 atoms): 3,767 to 4,442 s each on 16 vCPUs (Intel Xeon).", "r²SCAN+rVV10 relaxation of a slab in our DFT code, 7 runs (64 to 172 atoms): 69 to 1,642 s each on 16 vCPUs (AMD EPYC, Intel Xeon).", "r²SCAN+rVV10 single point of a slab in our DFT code, 7 runs (64 to 172 atoms): 71 to 1,264 s each on 16 vCPUs (Intel Xeon)."]}